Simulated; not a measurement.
{"series": "Selective deposition: AlMe₃ [trimethylaluminium] on a layer of each inhibitor on bare W(110)", "what_changes": "the inhibitor", "about": "These values are gathered from the members' own records, and the series may have further members that aren't given here. A pair of members is compared in the methods that have both. The methods disagree on it if two put it in opposite orders, each by more than any stated margin, and it's otherwise too close to tell if one is within that margin. Signs are counted likewise. A percentage is null where the mean size is within the margin. Agreement between methods doesn't show that they're right.", "quantities": [{"quantity": "the whole precursor's adsorption energy on the full layer, in eV", "methods_and_checks": ["Plane-wave PAW DFT on slabs in the DFT code. Learned potentials proposed the structures, r²SCAN+rVV10 converged them, and any other method is a single point on those. Energies have no zero-point terms. Each member has the fastest of its searched reactions, by transition-state theory at 250 °C and 10 Pa, so the sort can change along the series. A product can fall back until its by-product leaves, or until a further step uses it up, which is assumed to take a second. An H atom that splits off an arriving molecule on a metal is assumed not to return. The layer is one packing in a small periodic cell, on an ideal slab, and a missing molecule repeats in every cell. A real layer has a range of gaps, and boundaries and dirt, and can spread aside to make room. A co-reactant can also change it, as by hydrolysing a silane's remaining ligands. So these numbers don't say whether a real film grows. No barrier in a layer has been checked against a measurement. Forty cases on layers were searched again, from another seed and with twice the effort. In r²SCAN+rVV10, 76 bound states moved by 0.06 eV on average (5% of the binding), and three were lower by 0.2 to 0.9 eV. 126 reactions' tops moved by 0.15 eV (13% of their mean distance from the gas's level): 12 were lower by 0.2 to 1.3 eV, and 14 higher by 0.2 to 1.0. So the fastest rate at 250 °C moved over a hundredfold on 17 of 75 faces. Both searches share their potentials and their rules for sites, and can miss the same path. These are calculated steps on ideal slabs, and no forecast of whether or where a film grows, even where the methods agree. A rule that we built on such steps called 22 of 50 published cases of selective deposition rightly (44%), where always saying “no selectivity” gets 25."], "members": [{"member": "BuSH [butanethiol]", "r²SCAN+rVV10": -0.32, "rev-vdW-DF2": -0.28, "optB88-vdW": -0.42}, {"member": "SiMe₂(NMe₂)₂ [bis(dimethylamino)dimethylsilane]", "r²SCAN+rVV10": -0.56, "rev-vdW-DF2": -0.45, "optB88-vdW": -0.59}, {"member": "aniline", "r²SCAN+rVV10": -1.16, "rev-vdW-DF2": -0.93, "optB88-vdW": -1.1}]}, {"quantity": "the energy of the fastest reaction's top on the full layer, from the reactants, in eV", "methods_and_checks": ["Plane-wave PAW DFT on slabs in the DFT code. Learned potentials proposed the structures, r²SCAN+rVV10 converged them, and any other method is a single point on those. Energies have no zero-point terms. Each member has the fastest of its searched reactions, by transition-state theory at 250 °C and 10 Pa, so the sort can change along the series. A product can fall back until its by-product leaves, or until a further step uses it up, which is assumed to take a second. An H atom that splits off an arriving molecule on a metal is assumed not to return. The layer is one packing in a small periodic cell, on an ideal slab, and a missing molecule repeats in every cell. A real layer has a range of gaps, and boundaries and dirt, and can spread aside to make room. A co-reactant can also change it, as by hydrolysing a silane's remaining ligands. So these numbers don't say whether a real film grows. No barrier in a layer has been checked against a measurement. Forty cases on layers were searched again, from another seed and with twice the effort. In r²SCAN+rVV10, 76 bound states moved by 0.06 eV on average (5% of the binding), and three were lower by 0.2 to 0.9 eV. 126 reactions' tops moved by 0.15 eV (13% of their mean distance from the gas's level): 12 were lower by 0.2 to 1.3 eV, and 14 higher by 0.2 to 1.0. So the fastest rate at 250 °C moved over a hundredfold on 17 of 75 faces. Both searches share their potentials and their rules for sites, and can miss the same path. These are calculated steps on ideal slabs, and no forecast of whether or where a film grows, even where the methods agree. A rule that we built on such steps called 22 of 50 published cases of selective deposition rightly (44%), where always saying “no selectivity” gets 25."], "members": [{"member": "BuSH [butanethiol]", "note": "[C₄H₉S]* + AlMe₃ → Me* + [C₄H₉S]AlMe₂, where the inhibitor's group is in square brackets. Its top is a constrained structure, and no saddle.", "r²SCAN+rVV10": 2.41, "rev-vdW-DF2": 2.68, "optB88-vdW": 2.57}, {"member": "SiMe₂(NMe₂)₂ [bis(dimethylamino)dimethylsilane]", "note": "[C₂H₆N]* + AlMe₃ → Me* + [C₂H₆N]AlMe₂, where the inhibitor's group is in square brackets. Its top is a constrained structure, and no saddle.", "rev-vdW-DF2": 0.01, "optB88-vdW": -0.11}, {"member": "aniline", "note": "[C₆H₅N]H* + AlMe₃ → [C₆H₅N]AlMe₂* + CH₄, where the inhibitor's group is in square brackets.", "r²SCAN+rVV10": 0.02, "rev-vdW-DF2": 0.22, "optB88-vdW": 0.12}]}, {"quantity": "the whole precursor's adsorption energy on the layer with one molecule missing, in eV", "methods_and_checks": ["Plane-wave PAW DFT on slabs in the DFT code. Learned potentials proposed the structures, r²SCAN+rVV10 converged them, and any other method is a single point on those. Energies have no zero-point terms. Each member has the fastest of its searched reactions, by transition-state theory at 250 °C and 10 Pa, so the sort can change along the series. A product can fall back until its by-product leaves, or until a further step uses it up, which is assumed to take a second. An H atom that splits off an arriving molecule on a metal is assumed not to return. The layer is one packing in a small periodic cell, on an ideal slab, and a missing molecule repeats in every cell. A real layer has a range of gaps, and boundaries and dirt, and can spread aside to make room. A co-reactant can also change it, as by hydrolysing a silane's remaining ligands. So these numbers don't say whether a real film grows. No barrier in a layer has been checked against a measurement. Forty cases on layers were searched again, from another seed and with twice the effort. In r²SCAN+rVV10, 76 bound states moved by 0.06 eV on average (5% of the binding), and three were lower by 0.2 to 0.9 eV. 126 reactions' tops moved by 0.15 eV (13% of their mean distance from the gas's level): 12 were lower by 0.2 to 1.3 eV, and 14 higher by 0.2 to 1.0. So the fastest rate at 250 °C moved over a hundredfold on 17 of 75 faces. Both searches share their potentials and their rules for sites, and can miss the same path. These are calculated steps on ideal slabs, and no forecast of whether or where a film grows, even where the methods agree. A rule that we built on such steps called 22 of 50 published cases of selective deposition rightly (44%), where always saying “no selectivity” gets 25."], "members": [{"member": "BuSH [butanethiol]", "r²SCAN+rVV10": -0.43, "rev-vdW-DF2": -0.38, "optB88-vdW": -0.55}, {"member": "SiMe₂(NMe₂)₂ [bis(dimethylamino)dimethylsilane]", "r²SCAN+rVV10": -2.19, "rev-vdW-DF2": -1.89, "optB88-vdW": -1.88}, {"member": "aniline", "r²SCAN+rVV10": -2.08, "rev-vdW-DF2": -1.74, "optB88-vdW": -1.72}]}, {"quantity": "the energy of the fastest reaction's top on the layer with one molecule missing, from the reactants, in eV", "methods_and_checks": ["Plane-wave PAW DFT on slabs in the DFT code. Learned potentials proposed the structures, r²SCAN+rVV10 converged them, and any other method is a single point on those. Energies have no zero-point terms. Each member has the fastest of its searched reactions, by transition-state theory at 250 °C and 10 Pa, so the sort can change along the series. A product can fall back until its by-product leaves, or until a further step uses it up, which is assumed to take a second. An H atom that splits off an arriving molecule on a metal is assumed not to return. The layer is one packing in a small periodic cell, on an ideal slab, and a missing molecule repeats in every cell. A real layer has a range of gaps, and boundaries and dirt, and can spread aside to make room. A co-reactant can also change it, as by hydrolysing a silane's remaining ligands. So these numbers don't say whether a real film grows. No barrier in a layer has been checked against a measurement. Forty cases on layers were searched again, from another seed and with twice the effort. In r²SCAN+rVV10, 76 bound states moved by 0.06 eV on average (5% of the binding), and three were lower by 0.2 to 0.9 eV. 126 reactions' tops moved by 0.15 eV (13% of their mean distance from the gas's level): 12 were lower by 0.2 to 1.3 eV, and 14 higher by 0.2 to 1.0. So the fastest rate at 250 °C moved over a hundredfold on 17 of 75 faces. Both searches share their potentials and their rules for sites, and can miss the same path. These are calculated steps on ideal slabs, and no forecast of whether or where a film grows, even where the methods agree. A rule that we built on such steps called 22 of 50 published cases of selective deposition rightly (44%), where always saying “no selectivity” gets 25."], "members": [{"member": "BuSH [butanethiol]", "note": "AlMe₃ → C₃H₈Al* + H*, by C–H scission. Its top is a constrained structure, and no saddle. Somewhere on its path inhibitors have moved across the face, with no barrier calculated for that. Somewhere on its path other bonds changed too, or an inhibitor was pushed up.", "r²SCAN+rVV10": 0.13, "rev-vdW-DF2": 0.36, "optB88-vdW": 0.11}, {"member": "SiMe₂(NMe₂)₂ [bis(dimethylamino)dimethylsilane]", "note": "AlMe₃ → its products* (Al–C parted). It's taken to have no barrier, which DFT didn't test."}, {"member": "aniline", "note": "AlMe₃ → AlMe₂* + Me*.", "r²SCAN+rVV10": -1.97, "rev-vdW-DF2": -1.66, "optB88-vdW": -1.62}]}]}